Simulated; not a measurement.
{"property": "how strain changes a point defect's energies", "host": "3C-SiC", "formula": "SiC", "defect": "B on a site of C paired with N on a site of C", "symbol": "B_C–N_C", "method": "Plane-wave PAW DFT, in a supercell of 256 sites with one k-point away from Γ, Gaussian smearing of 0.01 eV and no symmetry, at 0 K and without vibrations, dispersion or spin–orbit coupling. Each charge starts from its own lowest site, structure and spin, which a search of many sites, rebonded shapes and random moves had found in r²SCAN and HSE06, without strain and with an older build. HSE06 relaxed the atoms to 0.005 eV/Å without strain, and to 0.01 at each strain of the series. DD-r²SCAN and r²SCAN each moved the atoms again, without strain. Each method has its own lattice and elastic constants, and its cutoff's middle is 510 eV in HSE06, 570 eV in DD-r²SCAN and 570 eV in r²SCAN. DD-r²SCAN is a dielectric-dependent global hybrid on r²SCAN, whose 15.3% of exact exchange is the inverse of r²SCAN's optical permittivity. G₀W₀ gives only the slope of the host's gap, on r²SCAN's orbitals and lattice and among 6×6×6 k-points. Each relaxed cell was searched for lower electronic states, with an open shell's net spin held. A strained one starts from the unstrained structure and magnetic order, so another form may come lower under strain. Dipoles come from the stress less the perfect supercell's, averaged over the defect's own symmetry. Charged formation energies have Kumagai and Oba's correction, with r²SCAN's static permittivity and its slope in the strain. Their dipoles take the band edge's own slope, in place of the program's estimated offset.", "known_error": "Against measurements, and as a share of their mean size, HSE06 missed the volumes of 12 dopants in Si, Ge, GaAs and diamond by 20% on average, the pressure shifts of 16 levels in Si, Ge, GaAs and InP by 19%, and the traceless dipoles of 6 defects in Si and diamond by 26%, with every clear sign right. Most of those levels' shifts are largely the band's own. No other host was checked, and so no oxide or nitride.", "definitions": "Strain and stress are positive in tension. The conventional cell's a lies along x and its b in the plane of x and y, and tensors are listed as xx, yy, zz, yz, xz and xy. The elastic dipole is minus the formation energy's slope in the strain, with the atoms' chemical potentials fixed. The relaxation volume is that energy's slope in the pressure, where 1 Å³ is 6.24 meV/GPa. It's the crystal's change of volume at a fixed number of sites. An atom's listed neighbours are only its nearest, and may leave out bonds that are over about a tenth longer. A charged defect's values depend on where its electrons go, and have the Fermi level tied to the valence band's top unless they name the conduction band. Where a strain splits either edge, dipoles and slopes take its mean, while the series takes the highest valence state and the lowest conduction one. Under biaxial strain the crystal is a film on the named plane with a free face, and under uniaxial stress a bar along the named direction with free sides, both by linear elasticity. Slopes are for the printed orientation under each equivalent plane or direction. The series takes at each sign the one that lowers the energy most, as if the defect could turn. Each charge is oriented and turned by itself, so the difference of two charges' printed slopes needn't be a level's.", "notes": [], "host_crystal": {"space_group": "F-43m", "a_b_c_Å": {"HSE06": [4.349, 4.349, 4.349], "DD-r²SCAN": [4.344, 4.344, 4.344], "r²SCAN": [4.357, 4.357, 4.357]}, "volume_per_atom_Å3": {"HSE06": 10.28, "DD-r²SCAN": 10.25, "r²SCAN": 10.34}, "bulk_modulus_GPa": {"HSE06": 232, "DD-r²SCAN": 235, "r²SCAN": 226}, "elastic_constants_in_HSE06_GPa": {"C11": 416, "C12": 140, "C44": 259}, "band_gap_eV": {"HSE06": 2.22, "DD-r²SCAN": 2.6, "r²SCAN": 1.72}, "gap_under_pressure_meV_per_GPa": {"HSE06": -2.6, "DD-r²SCAN": -1.9, "r²SCAN": -2.8, "G₀W₀": -0.7}, "dipole_to_add_per_unit_charge_for_the_conduction_band_in_HSE06_eV": [-0.6, -0.6, -0.6, 0.0, 0.0, 0.0]}, "states": [{"charge": 1, "net_spin_μB": 1, "structure_in_HSE06": {"point_group_within_0.04_Å": "m", "in_words": "One N has 4 Si at 1.88 to 1.92 Å, and lies on a site of C, which in the perfect crystal has 4 neighbours at a mean 1.88 Å. One B has 4 Si at 1.91 to 1.98 Å, and lies on a site of C, which in the perfect crystal has 4 neighbours at a mean 1.88 Å. The largest moments, in μB, are 0.24 on B, 0.10 on Si and 0.10 on Si.", "nearest_atoms_Å": ["B 0.02 -1.10 1.10", "N -0.02 1.10 -1.10", "Si 1.07 2.17 -2.17", "Si -1.12 2.16 0.03", "Si -1.12 -0.03 -2.16", "Si 1.12 0.00 -0.01", "Si 1.11 -2.23 2.23", "Si -1.20 -0.01 2.22", "Si -1.20 -2.22 0.01"]}, "Bader_charges_and_volumes_in_HSE06": "N -2.38 e and 14.4 Å³; B -2.48 e and 16.7 Å³; the perfect host's C -2.86 e and 16.3 Å³; the perfect host's Si +2.86 e and 4.3 Å³", "elastic_dipole_eV": {"HSE06": [5.8, 1.2, 1.2, -4.5, -0.1, 0.1], "DD-r²SCAN": [6.0, 1.2, 1.2, -4.5, -0.1, 0.1], "r²SCAN": [5.8, 1.6, 1.6, -4.2, -0.1, 0.1]}, "relaxation_volume_Å3": {"HSE06": 1.9, "DD-r²SCAN": 1.9, "r²SCAN": 2.1}, "relaxation_volume_with_the_Fermi_level_at_the_conduction_band_Å3": {"HSE06": 1.5, "DD-r²SCAN": 1.6, "r²SCAN": 1.7}, "slopes_of_the_formation_energy": {"meV_per_%_of_biaxial_strain": {"(0 0 1), (0 1 0)": {"HSE06": -62, "DD-r²SCAN": -64, "r²SCAN": -64}, "(1 0 0)": {"HSE06": 15, "DD-r²SCAN": 14, "r²SCAN": 7}}, "meV_per_%_of_strain_under_uniaxial_stress": {"[1 1 0], [1 0 -1], [0 1 -1]": {"HSE06": -34, "DD-r²SCAN": -35, "r²SCAN": -35}, "[1 -1 0], [1 0 1]": {"HSE06": -32, "DD-r²SCAN": -33, "r²SCAN": -33}, "[0 1 1]": {"HSE06": 50, "DD-r²SCAN": 50, "r²SCAN": 43}}}}, {"charge": 0, "net_spin_μB": 0, "structure_in_HSE06": {"point_group_within_0.04_Å": "m", "in_words": "One B has 4 Si at 1.89 to 1.92 Å, and lies on a site of C, which in the perfect crystal has 4 neighbours at a mean 1.88 Å. One N has 4 Si at 1.87 to 1.94 Å, and lies on a site of C, which in the perfect crystal has 4 neighbours at a mean 1.88 Å.", "nearest_atoms_Å": ["N -1.10 0.01 1.10", "B 1.10 -0.01 -1.10", "Si -2.17 1.10 2.17", "Si 0.03 1.12 -0.03", "Si -2.16 -1.09 -0.03", "Si 0.03 -1.09 2.16", "Si 2.22 -1.10 -0.01", "Si 0.01 -1.10 -2.22", "Si 2.21 1.11 -2.21"]}, "Bader_charges_and_volumes_in_HSE06": "B -2.85 e and 17.1 Å³; N -2.37 e and 14.4 Å³", "elastic_dipole_eV": {"HSE06": [3.0, 3.6, 3.0, -0.1, 0.1, 0.1], "DD-r²SCAN": [3.1, 3.7, 3.1, -0.1, 0.1, 0.1], "r²SCAN": [3.1, 3.7, 3.1, -0.1, 0.1, 0.1]}, "relaxation_volume_Å3": {"HSE06": 2.2, "DD-r²SCAN": 2.2, "r²SCAN": 2.3}, "slopes_of_the_formation_energy": {"meV_per_%_of_biaxial_strain": {"(0 0 1), (1 0 0)": {"HSE06": -46, "DD-r²SCAN": -47, "r²SCAN": -48}, "(0 1 0)": {"HSE06": -36, "DD-r²SCAN": -38, "r²SCAN": -38}}, "meV_per_%_of_strain_under_uniaxial_stress": {"[1 1 0], [0 1 -1]": {"HSE06": -25, "DD-r²SCAN": -26, "r²SCAN": -26}, "[1 -1 0], [0 1 1]": {"HSE06": -24, "DD-r²SCAN": -24, "r²SCAN": -25}, "[1 0 -1]": {"HSE06": -18, "DD-r²SCAN": -19, "r²SCAN": -19}, "[1 0 1]": {"HSE06": -20, "DD-r²SCAN": -21, "r²SCAN": -21}}}}], "levels": [{"transition": "(+1/0)", "above_the_valence_band_eV": {"HSE06": 0.3, "DD-r²SCAN": 0.45, "r²SCAN": 0.06}, "growth_of_its_distance_from_the_valence_band_meV_per_GPa": {"HSE06": 2, "DD-r²SCAN": 2, "r²SCAN": 1}, "growth_of_its_distance_from_the_conduction_band_meV_per_GPa": {"HSE06": -5, "DD-r²SCAN": -4, "r²SCAN": -4}}], "agreement_of_the_methods": "Each of the defect's volumes and slopes has 3 methods. Of the 15 that aren't close to zero, they agree on every sign, and their range is a median 5% of the largest size.", "series_in_HSE06": {"hydrostatic_pressure": {"volume_change_%": [-1.5, 0.0, 1.5], "pressure_GPa": [3.59, 0.0, -3.37], "band_gap_eV": [2.214, 2.224, 2.232], "charge_+1": {"change_in_formation_energy_meV": [41, 0, -42], "the_same_at_the_conduction_band_meV": [31, 0, -33], "mean_distance_from_N_to_its_4_nearest_Si_Å": [1.889, 1.9, 1.91], "mean_distance_from_B_to_its_4_nearest_Si_Å": [1.941, 1.951, 1.962]}, "charge_0": {"change_in_formation_energy_meV": [48, 0, -48], "mean_distance_from_B_to_its_4_nearest_Si_Å": [1.897, 1.907, 1.916], "mean_distance_from_N_to_its_4_nearest_Si_Å": [1.891, 1.902, 1.912]}, "(+1/0)_above_the_valence_band_eV": [0.302, 0.296, 0.289]}, "biaxial_strain_on_(0 0 1)_unless_another_is_named": {"strain_%": [-2.0, -1.0, 0.0, 1.0, 2.0], "stress_GPa": [-9.89, -4.78, 0.0, 4.47, 8.65], "volume_change_per_unit_strain": 1.33, "band_gap_eV": [2.02, 2.123, 2.224, 2.052, 1.89], "rise_of_the_valence_top_beyond_its_mean_slope_meV": [89, 42, 0, 77, 153], "what_spin–orbit_coupling_would_add_to_that_rise_meV": [0, 0, 0, -4, -4], "charge_+1": {"plane": ["(1 0 0)", "(1 0 0)", null, "(0 0 1)", "(0 0 1)"], "change_in_formation_energy_meV": [34, 21, 0, 2, -13], "the_same_at_the_conduction_band_meV": [-170, -80, 0, -170, -346], "mean_distance_from_N_to_its_4_nearest_Si_Å": [1.882, 1.891, 1.9, 1.909, 1.919], "mean_distance_from_B_to_its_4_nearest_Si_Å": [1.933, 1.942, 1.951, 1.961, 1.97]}, "charge_0": {"plane": ["(0 1 0)", "(0 1 0)", null, "(0 0 1)", "(0 0 1)"], "change_in_formation_energy_meV": [65, 34, 0, -48, -98], "mean_distance_from_B_to_its_4_nearest_Si_Å": [1.89, 1.898, 1.907, 1.915, 1.924], "mean_distance_from_N_to_its_4_nearest_Si_Å": [1.883, 1.893, 1.902, 1.911, 1.92]}, "(+1/0)_above_the_valence_band_eV": [0.327, 0.309, 0.296, 0.246, 0.21]}, "uniaxial_stress_along_[1 1 0]_unless_another_is_named": {"strain_%": [-1.0, 0.0, 1.0], "stress_GPa": [-5.02, 0.0, 4.76], "volume_change_per_unit_strain": 0.7, "band_gap_eV": [2.122, 2.224, 2.128], "rise_of_the_valence_top_beyond_its_mean_slope_meV": [70, 0, 40], "what_spin–orbit_coupling_would_add_to_that_rise_meV": [-5, 0, -4], "charge_+1": {"direction": ["[0 1 1]", null, "[1 1 0]"], "change_in_formation_energy_meV": [14, 0, -2], "the_same_at_the_conduction_band_meV": [-88, 0, -98], "mean_distance_from_N_to_its_4_nearest_Si_Å": [1.895, 1.9, 1.904], "mean_distance_from_B_to_its_4_nearest_Si_Å": [1.946, 1.951, 1.957]}, "charge_0": {"direction": ["[1 0 -1]", null, "[1 1 0]"], "change_in_formation_energy_meV": [17, 0, -26], "mean_distance_from_B_to_its_4_nearest_Si_Å": [1.902, 1.907, 1.911], "mean_distance_from_N_to_its_4_nearest_Si_Å": [1.897, 1.902, 1.907]}, "(+1/0)_above_the_valence_band_eV": [0.299, 0.296, 0.272]}}, "run_times": ["HSE06 relaxation and search for lower states of the perfect supercell, in the DFT code (256 atoms): 37 s on one H200.", "HSE06 relaxation and search for lower states, in the DFT code, 2 runs (256 atoms): 37 to 48 s each on one H100.", "HSE06 relaxations and searches for lower states under strain of the perfect supercell, in the DFT code, 5 runs (256 atoms): 50 to 97 s each on one H200.", "HSE06 relaxations and searches for lower states under strain of the perfect supercell, in the DFT code, 2 runs (256 atoms): 57 to 106 s each on one H100.", "HSE06 relaxations and searches for lower states under strain, in the DFT code, 2 runs (256 atoms): 240 to 329 s each on one H100.", "DD-r²SCAN relaxation and search for lower states of the perfect supercell, in the DFT code (256 atoms): 44 s on one H200.", "DD-r²SCAN relaxation and search for lower states, in the DFT code, 2 runs (256 atoms): 44 to 74 s each on one H100.", "r²SCAN relaxation and search for lower states of the perfect supercell, in the DFT code (256 atoms): 160 s on 8 vCPUs (AMD EPYC).", "r²SCAN relaxation and search for lower states, in the DFT code, 2 runs (256 atoms): 213 to 694 s each on 8 vCPUs (AMD EPYC, Intel Xeon)."]}